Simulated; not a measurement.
{"series": "Local modes of O_S–H_i in bulk 2H-MoS₂, by charge", "what_changes": "the charge", "about": "These values are gathered from the members' own records, and the series may have further members that aren't given here. A pair of members is compared in the methods that have both. The methods disagree on it if two put it in opposite orders, each by more than any stated margin, and it's otherwise too close to tell if one is within that margin. Signs are counted likewise. A percentage is null where the mean size is within the margin. Agreement between methods doesn't show that they're right.", "quantities": [{"quantity": "the harmonic wavenumber of the highest local vibrational mode of the defect's light atoms and their neighbours, in cm⁻¹", "methods_and_checks": ["Plane-wave PAW DFT in VASP, by finite displacements, in cells of 64 to 224 sites. Each method relaxes the defect itself, on one fixed lattice. A mode counts as local only outside the host's phonon bands, so a defect with none may still vibrate faster than one whose mode lies in a gap between them. Another method's value is for the mode that is highest in r²SCAN, though it may not be that method's own highest. It's r²SCAN's value times their ratio, which may be from a smaller cell or fewer k-points. A small v is a vacancy. For modes of H, r²SCAN passed a check against 43 measured lines, mostly stretches, in Si, Ge, III–V and II–VI compounds and oxides. Taking the anharmonic fundamental where one is given, it was 3.3% off on average and 12% at worst, and its changes between defects in one host were 15% off, with the right sign in all 61 that were over 3%. Ten of those stretches have only a harmonic value, which was 5% too high on average. With the same anharmonic shifts, HSE06 was about 4% off (mostly too high), PBEsol 6% (mostly too low) and RPBE 3%."], "members": [{"member": "0", "note": "In r²SCAN it lies 645% above the host's phonon bands. The light atom with the largest share is H (94%), which is nearest to O at 0.97 Å.", "r²SCAN": 3546.0, "HSE06": 3702.0}, {"member": "+1", "note": "In r²SCAN it lies 659% above the host's phonon bands. The light atom with the largest share is H (94%), which is nearest to O at 0.97 Å.", "r²SCAN": 3611.0, "HSE06": 3686.0, "PBEsol": 3460.0, "RPBE": 3548.0}], "agreement": {"margin": 10.0, "all methods": {"on_each_member's_sign": {"agree": 2, "disagree": 0}, "on_each_pair's_order": {"agree": 0, "disagree": 1}}, "HSE06 against r²SCAN": {"on_each_member's_sign": {"agree": 2, "disagree": 0}, "on_each_pair's_order": {"agree": 0, "disagree": 1}, "mean_difference": 116.0, "mean_absolute_difference_as_percent_of_the_mean_size": 3.2, "mean_absolute_difference_in_changes_between_members_as_percent_of_their_mean_size": 124.6}}}]}